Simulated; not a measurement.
{"series": "Local modes of C_i in diamond, by charge", "what_changes": "the charge", "about": "These values are gathered from the members' own records, and the series may have further members that aren't given here. A pair of members is compared in the methods that have both. The methods disagree on it if two put it in opposite orders, each by more than any stated margin, and it's otherwise too close to tell if one is within that margin. Signs are counted likewise. A percentage is null where the mean size is within the margin. Agreement between methods doesn't show that they're right.", "quantities": [{"quantity": "the harmonic wavenumber of the highest local vibrational mode of the defect's light atoms and their neighbours, in cm⁻¹", "methods_and_checks": ["Plane-wave PAW DFT in VASP, by finite displacements, in cells of 64 to 224 sites. Each method relaxes the defect itself, on one fixed lattice. A mode counts as local only outside the host's phonon bands, so a defect with none may still vibrate faster than one whose mode lies in a gap between them. Another method's value is for the mode that is highest in r²SCAN, though it may not be that method's own highest. It's r²SCAN's value times their ratio, which may be from a smaller cell or fewer k-points. A small v is a vacancy. For modes of heavier atoms, r²SCAN passed a check against 45 measured lines in semiconductors, with none in an oxide. It found no mode for one. Its harmonic values of the rest were 2.0% off on average and 9% at worst, and its changes between defects in one host were 8% off, with the right sign in 269 of the 270 that were over 3%. HSE06 was about 2% off, and PBEsol and RPBE 3 to 4% too low."], "members": [{"member": "-2", "note": "In r²SCAN it lies 40% above the host's phonon bands. The light atom with the largest share is C (27%), which is nearest to C at 1.33 Å and C at 1.44 Å. Its form may be metastable in r²SCAN.", "r²SCAN": 1892.0, "HSE06": 1901.0, "PBEsol": 1855.0, "RPBE": 1862.0}, {"member": "-1", "note": "In r²SCAN it lies 43% above the host's phonon bands. The light atom with the largest share is C (52%), which is nearest to C at 1.29 Å and C at 1.39 Å. It probably has at least one mode outside the host's bands that wasn't calculated, and so isn't listed.", "r²SCAN": 1926.0, "HSE06": 1944.0, "PBEsol": 1889.0, "RPBE": 1897.0}, {"member": "+1", "note": "In r²SCAN it lies 41% above the host's phonon bands. The light atom with the largest share is C (50%), which is nearest to C at 1.28 Å and C at 1.41 Å. It probably has at least one mode outside the host's bands that wasn't calculated, and so isn't listed.", "r²SCAN": 1904.0, "HSE06": 1918.0, "PBEsol": 1861.0, "RPBE": 1869.0}], "agreement": {"margin": 10.0, "all methods": {"on_each_member's_sign": {"agree": 3, "disagree": 0}, "on_each_pair's_order": {"agree": 2, "disagree": 0, "too_close_to_tell": 1}}, "HSE06 against r²SCAN": {"on_each_member's_sign": {"agree": 3, "disagree": 0}, "on_each_pair's_order": {"agree": 3, "disagree": 0}, "mean_difference": 13.7, "mean_absolute_difference_as_percent_of_the_mean_size": 0.7, "mean_absolute_difference_in_changes_between_members_as_percent_of_their_mean_size": 26.5}, "PBEsol against r²SCAN": {"on_each_member's_sign": {"agree": 3, "disagree": 0}, "on_each_pair's_order": {"agree": 2, "disagree": 0, "too_close_to_tell": 1}, "mean_difference": -39.0, "mean_absolute_difference_as_percent_of_the_mean_size": 2.0, "mean_absolute_difference_in_changes_between_members_as_percent_of_their_mean_size": 17.6}, "RPBE against r²SCAN": {"on_each_member's_sign": {"agree": 3, "disagree": 0}, "on_each_pair's_order": {"agree": 2, "disagree": 0, "too_close_to_tell": 1}, "mean_difference": -31.3, "mean_absolute_difference_as_percent_of_the_mean_size": 1.6, "mean_absolute_difference_in_changes_between_members_as_percent_of_their_mean_size": 17.6}}}]}